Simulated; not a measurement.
{"formula": "Ba2LaSbO6", "space_group": "C2/m", "property": "effective masses", "method": {"name": "r²SCAN without spin–orbit coupling or phonons, as the bare bands' conductivity masses, averaged over each edge's carriers at 300 K", "program": "The DFT code and BoltzTraP2 26.3.1", "known_error": "We have no test on bands as narrow as its holes', whose masses depend strongly on the functional, and whose real carriers often hop as small polarons, while in our tests the electrons' masses of 12 semiconductors were 8% off HSE06's."}, "notes": ["A carrier's mass is the harmonic mean over directions.", "The distance to the next band is the least at one k-point, among the states within 0.1 eV of the edge.", "Coordinates of k are in the reciprocal axes of the conventional cell.", "The remaining notes are on the crystal's structure and ground state.", "The gap in r²SCAN is typically 20 to 30% too narrow, by our tests."], "values": {"electron_mass_mₑ": 0.67, "electron_masses_by_direction_mₑ": {"at 17° from a": 0.58, "at 17° from the normal to the ab plane": 0.71, "along b": 0.73}, "electron_density_of_states_mass_mₑ": 0.65, "effective_density_of_conduction_states_at_300_K_per_cm3": 1.3e+19, "conduction_bottom_at": "zone-boundary point k = (1, 0, 0)", "distance_to_the_next_conduction_band_eV": 1.11, "hole_mass_mₑ": 4.8, "hole_masses_by_direction_mₑ": {"at 11° from the normal to the ab plane": 4.4, "at 11° from a": 4.7, "along b": 5.4}, "hole_density_of_states_mass_mₑ": 12, "effective_density_of_valence_states_at_300_K_per_cm3": 1e+21, "valence_top_at": "zone-boundary point k = (0.5, 0.5, −0.5)", "distance_to_the_next_valence_band_eV": 0.03}, "structure": {"cell": {"a": 10.554, "b": 6.095, "c": 6.152, "beta": 125.24}, "sites": [["Ba", "4i", 0.2481, 0, 0.7441], ["La", "2a", 0, 0, 0], ["Sb", "2d", 0, 0.5, 0.5], ["O", "4i", 0.2721, 0, 0.2139], ["O", "8j", 0.0312, 0.2689, 0.3045]], "relaxed_in": "r²SCAN", "starting_structure": "a guess, made by putting other elements into a known structure and scaling its cell"}, "ground_state": {"method": "r²SCAN", "program": "dft", "energy_above_hull_meV_per_atom": 0, "magnetic_order": "none"}, "notes_on_the_results": {"notes": ["The remaining notes are on the crystal's structure and ground state.", "The crystal's relaxation began in space group P2_1/c with 20 atoms in the primitive cell, and ended within 0.03 Å of the higher symmetry of space group C2/m."]}, "run_times": {"this_property": ["r²SCAN single point with band energies (10 atoms, 60 k-points, bands at 100 k-points): 15 s on 4 vCPUs (Intel Xeon).", "r²SCAN single point with band energies, 4 runs (10 atoms, 60 k-points): from 9 s (bands at 320 k-points) to 11 s (bands at 263 k-points) on 16 vCPUs (Intel Xeon), summing to 41 s.", "BoltzTraP2, band interpolation and Boltzmann transport (10 atoms, 6 bands, 618 irreducible k-points): 8 s on 4 vCPUs (Intel Xeon).", "Together these used 12 vCPU-minutes."]}}